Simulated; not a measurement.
{"property": "how strain changes a point defect's energies", "host": "polar Hf0.5Zr0.5O2 with its cations ordered", "formula": "HfZrO4", "defect": "C on a site of O paired with Ti on a site of Hf", "symbol": "C_O–Ti_Hf", "method": "Plane-wave PAW DFT, in a supercell of 144 sites with one k-point away from Γ, Gaussian smearing of 0.01 eV and no symmetry, at 0 K and without vibrations, dispersion or spin–orbit coupling. Each charge starts from its own lowest site, structure and spin, which a search of many sites, rebonded shapes and random moves had found in r²SCAN and HSE06, without strain and with an older build. HSE06 relaxed the atoms to 0.005 eV/Å without strain, and to 0.01 at each strain of the series. DD-r²SCAN and r²SCAN each moved the atoms again, without strain. Each method has its own lattice and elastic constants, and its cutoff's middle is 510 eV in HSE06, 570 eV in DD-r²SCAN and 570 eV in r²SCAN. DD-r²SCAN is a dielectric-dependent global hybrid on r²SCAN, whose 20.5% of exact exchange is the inverse of r²SCAN's optical permittivity. Each relaxed cell was searched for lower electronic states. A strained one starts from the unstrained structure and magnetic order, so another form may come lower under strain. Dipoles come from the stress less the perfect supercell's, averaged over the defect's own symmetry. Charged formation energies have Kumagai and Oba's correction, with r²SCAN's static permittivity and its slope in the strain. Their dipoles take the band edge's own slope, in place of the program's estimated offset.", "known_error": "Against measurements, and as a share of their mean size, HSE06 missed the volumes of 12 dopants in Si, Ge, GaAs and diamond by 20% on average, the pressure shifts of 16 levels in Si, Ge, GaAs and InP by 19%, and the traceless dipoles of 6 defects in Si and diamond by 26%, with every clear sign right. Most of those levels' shifts are largely the band's own. No other host was checked, and so no oxide or nitride.", "definitions": "Strain and stress are positive in tension. The conventional cell's a lies along x and its b in the plane of x and y, and tensors are listed as xx, yy, zz, yz, xz and xy. The elastic dipole is minus the formation energy's slope in the strain, with the atoms' chemical potentials fixed. The relaxation volume is that energy's slope in the pressure, where 1 Å³ is 6.24 meV/GPa. It's the crystal's change of volume at a fixed number of sites. An atom's listed neighbours are only its nearest, and may leave out bonds that are over about a tenth longer. A charged defect's values depend on where its electrons go, and have the Fermi level tied to the valence band's top unless they name the conduction band. Where a strain splits either edge, dipoles and slopes take its mean, while the series takes the highest valence state and the lowest conduction one. Under biaxial strain the crystal is a film on the named plane with a free face, and under uniaxial stress a bar along the named direction with free sides, both by linear elasticity. The values hold only for the printed form and its copies under the host's symmetry. Any form on an unlike site or along an unlike bond wasn't strained, though it can lie close in energy and have slopes of the other sign.", "notes": ["By the search it can also take the charge -3, +4 and +6, at which it wasn't strained."], "host_crystal": {"space_group": "Pc", "a_b_c_Å": {"HSE06": [5.256, 5.046, 5.072], "DD-r²SCAN": [5.242, 5.034, 5.059], "r²SCAN": [5.265, 5.051, 5.078]}, "β_in_HSE06_degrees": 90.2, "volume_per_atom_Å3": {"HSE06": 11.21, "DD-r²SCAN": 11.13, "r²SCAN": 11.25}, "bulk_modulus_GPa": {"HSE06": 215, "DD-r²SCAN": 227, "r²SCAN": 214}, "elastic_constants_in_HSE06_GPa": {"C11": 370, "C12": 141, "C13": 105, "C22": 415, "C23": 132, "C25": 3, "C33": 406, "C35": 3, "C44": 95, "C46": -2, "C55": 88, "C66": 130}, "band_gap_eV": {"HSE06": 5.63, "DD-r²SCAN": 6.36, "r²SCAN": 4.47}, "gap_under_pressure_meV_per_GPa": {"HSE06": 10.9, "DD-r²SCAN": 13.5, "r²SCAN": 13.0}, "dipole_to_add_per_unit_charge_for_the_conduction_band_in_HSE06_eV": [-0.3, 3.6, 4.3, 0.0, 0.6, 0.0]}, "states": [{"charge": 2, "net_spin_μB": 0, "structure_in_HSE06": {"point_group_within_0.1_Å": "1", "in_words": "One Ti has 6 O at 1.94 to 2.20 Å and 1 C at 1.95 Å, and lies 0.39 Å from a site of Hf, which in the perfect crystal has 7 neighbours at a mean 2.15 Å. One C lies between the sites, with 2 O at 1.44 to 1.45 Å, 1 Ti at 1.95 Å and 1 Hf at 2.33 Å. A site of O, which in the perfect crystal has 3 neighbours at a mean 2.11 Å, is empty, with 1 Hf at 2.17 Å, 1 Zr at 2.32 Å and 1 Ti at 2.39 Å from its middle. The host's other largest moves are O by 0.55 Å and O by 0.32 Å.", "nearest_atoms_Å": ["Ti -0.91 1.04 0.19", "C 0.02 -0.68 0.30", "O -1.24 -0.88 -0.36", "O -0.32 -0.45 1.70", "O 0.23 1.94 -1.10", "O -2.23 1.68 1.49", "O 0.37 2.03 1.44", "O -2.42 1.67 -1.06", "Hf 1.82 -2.16 0.26", "Zr 1.51 0.75 -2.47"]}, "Bader_charges_and_volumes_in_HSE06": "Ti +2.17 e and 7.4 Å³; C +0.18 e and 10.0 Å³; the perfect host's Hf +2.78 e and 9.7 Å³; the perfect host's O -1.38 e and 11.9 Å³; the perfect host's Zr +2.74 e and 9.8 Å³", "elastic_dipole_eV": {"HSE06": [-0.7, 0.7, 0.2, -4.1, -3.2, -0.5], "DD-r²SCAN": [-1.3, 0.6, 0.0, -4.2, -3.1, -0.9], "r²SCAN": [-0.8, 1.4, 0.3, -4.0, -2.9, -0.8]}, "relaxation_volume_Å3": {"HSE06": 0.0, "DD-r²SCAN": -0.2, "r²SCAN": 0.2}, "relaxation_volume_with_the_Fermi_level_at_the_conduction_band_Å3": {"HSE06": 3.5, "DD-r²SCAN": 4.2, "r²SCAN": 4.3}, "slopes_of_the_formation_energy": {"meV_per_%_of_biaxial_strain": {"(0 0 1)": {"HSE06": 2, "DD-r²SCAN": 6, "r²SCAN": -4}}, "meV_per_%_of_strain_under_uniaxial_stress": {"[1 0 0]": {"HSE06": 10, "DD-r²SCAN": 15, "r²SCAN": 14}}}}, {"charge": -2, "net_spin_μB": 0, "structure_in_HSE06": {"point_group_within_0.1_Å": "1", "in_words": "One Ti has 1 C at 1.85 Å, 4 O at 2.04 to 2.16 Å and 2 O at 2.37 to 2.45 Å, and lies 0.19 Å from a site of Hf, which in the perfect crystal has 7 neighbours at a mean 2.15 Å. One C has 1 Ti at 1.85 Å, 2 Zr at 2.15 to 2.22 Å and 1 Hf at 2.21 Å, and lies on a site of O, which in the perfect crystal has 4 neighbours at a mean 2.19 Å.", "nearest_atoms_Å": ["C -0.65 -0.41 0.52", "Ti 0.65 0.42 -0.52", "O -0.18 2.08 -1.36", "O 1.26 1.53 1.09", "O 1.99 -0.82 0.59", "O 1.71 -0.85 -1.90", "Zr 0.35 -1.81 1.81", "Zr -2.24 0.46 1.82", "Hf -1.89 -1.81 -0.68", "O 2.48 1.56 -1.49", "O -0.94 -0.59 -2.08"]}, "Bader_charges_and_volumes_in_HSE06": "Ti +2.17 e and 7.8 Å³; C -1.70 e and 13.7 Å³", "elastic_dipole_eV": {"HSE06": [1.7, 7.8, 8.2, 1.9, 0.0, 3.4], "DD-r²SCAN": [1.6, 8.4, 8.9, 1.9, -0.4, 3.3], "r²SCAN": [1.4, 7.9, 8.5, 1.6, -0.3, 3.2]}, "relaxation_volume_Å3": {"HSE06": 4.2, "DD-r²SCAN": 4.3, "r²SCAN": 4.3}, "relaxation_volume_with_the_Fermi_level_at_the_conduction_band_Å3": {"HSE06": 0.7, "DD-r²SCAN": 0.0, "r²SCAN": 0.1}, "slopes_of_the_formation_energy": {"meV_per_%_of_biaxial_strain": {"(0 0 1)": {"HSE06": -47, "DD-r²SCAN": -46, "r²SCAN": -42}}, "meV_per_%_of_strain_under_uniaxial_stress": {"[1 0 0]": {"HSE06": 19, "DD-r²SCAN": 25, "r²SCAN": 25}}}}], "levels": [{"transition": "(+2/-2)", "notes": ["These charges' lowest forms are different centres, on unlike sites, along unlike axes or with their parts exchanged. So this level and its shifts hold only if the defect can move from one to the other."], "above_the_valence_band_eV": {"HSE06": 3.32, "DD-r²SCAN": 3.66, "r²SCAN": 2.46}, "growth_of_its_distance_from_the_valence_band_meV_per_GPa": {"HSE06": 6, "DD-r²SCAN": 7, "r²SCAN": 6}, "growth_of_its_distance_from_the_conduction_band_meV_per_GPa": {"HSE06": 4, "DD-r²SCAN": 6, "r²SCAN": 7}}], "agreement_of_the_methods": "Each of the defect's volumes and slopes has 3 methods. Of the 8 that aren't close to zero, they agree on every sign, and their range is a median 21% of the largest size. They agree on the order of the charges' volumes.", "series_in_HSE06": {"hydrostatic_pressure": {"volume_change_%": [-1.5, 0.0, 1.5], "pressure_GPa": [3.38, 0.0, -3.06], "band_gap_eV": [5.668, 5.627, 5.598], "charge_+2": {"change_in_formation_energy_meV": [-6, 0, -11], "the_same_at_the_conduction_band_meV": [77, 0, -69], "mean_distance_from_Ti_to_its_5_nearest_O_Å": [1.997, 2.005, 2.013], "mean_distance_from_C_to_its_2_nearest_O_Å": [1.444, 1.445, 1.444]}, "charge_-2": {"change_in_formation_energy_meV": [83, 0, -91], "mean_distance_from_Ti_to_its_1_nearest_C_Å": [1.853, 1.854, 1.858], "mean_distance_from_C_to_its_1_nearest_Ti_Å": [1.853, 1.854, 1.858]}, "(+2/-2)_between_different_centres_above_the_valence_band_eV": [3.343, 3.32, 3.301]}, "biaxial_strain_on_(0 0 1)": {"strain_%": [-2.0, -1.0, 0.0, 1.0, 2.0], "stress_GPa": [-10.21, -4.89, 0.0, 4.36, 8.01], "volume_change_per_unit_strain": 1.42, "band_gap_eV": [5.648, 5.638, 5.627, 5.625, 5.643], "rise_of_the_valence_top_beyond_its_mean_slope_meV": [0, -1, 0, -4, -19], "charge_+2": {"change_in_formation_energy_meV": [-34, -11, 0, -11, -52], "the_same_at_the_conduction_band_meV": [9, 12, 0, -15, -19], "mean_distance_from_Ti_to_its_5_nearest_O_Å": [1.987, 1.996, 2.005, 2.014, 2.022], "mean_distance_from_C_to_its_2_nearest_O_Å": [1.444, 1.445, 1.445, 1.444, 1.443]}, "charge_-2": {"change_in_formation_energy_meV": [34, 35, 0, -63, -145], "mean_distance_from_Ti_to_its_1_nearest_C_Å": [1.858, 1.855, 1.854, 1.857, 1.863], "mean_distance_from_C_to_its_1_nearest_Ti_Å": [1.858, 1.855, 1.854, 1.857, 1.863]}, "(+2/-2)_between_different_centres_above_the_valence_band_eV": [3.337, 3.332, 3.32, 3.308, 3.297]}, "uniaxial_stress_along_[1 0 0]": {"strain_%": [-1.0, 0.0, 1.0], "stress_GPa": [-3.24, 0.0, 2.98], "volume_change_per_unit_strain": 0.55, "band_gap_eV": [5.607, 5.627, 5.648], "charge_+2": {"change_in_formation_energy_meV": [-11, 0, 8], "the_same_at_the_conduction_band_meV": [-51, 0, 50], "mean_distance_from_Ti_to_its_5_nearest_O_Å": [2.002, 2.005, 2.008], "mean_distance_from_C_to_its_2_nearest_O_Å": [1.445, 1.445, 1.444]}, "charge_-2": {"change_in_formation_energy_meV": [-26, 0, 12], "mean_distance_from_Ti_to_its_1_nearest_C_Å": [1.854, 1.854, 1.857], "mean_distance_from_C_to_its_1_nearest_Ti_Å": [1.854, 1.854, 1.857]}, "(+2/-2)_between_different_centres_above_the_valence_band_eV": [3.317, 3.32, 3.321]}}, "run_times": ["HSE06 relaxation and search for lower states of the perfect supercell, in the DFT code (144 atoms): 38 s on one H100.", "HSE06 relaxation and search for lower states, in the DFT code, 2 runs (144 atoms): 46 to 47 s each on one H100.", "HSE06 relaxations and searches for lower states under strain of the perfect supercell, in the DFT code, 2 runs (144 atoms): 71 to 140 s each on one H200.", "HSE06 relaxations and searches for lower states under strain of the perfect supercell, in the DFT code (144 atoms): 72 s on one H100.", "HSE06 relaxations and searches for lower states under strain, in the DFT code, 2 runs (144 atoms): 295 to 336 s each on one H100.", "DD-r²SCAN relaxation and search for lower states of the perfect supercell, in the DFT code (144 atoms): 51 s on one H100.", "DD-r²SCAN relaxation and search for lower states, in the DFT code, 2 runs (144 atoms): 58 to 60 s each on one H100.", "r²SCAN relaxation and search for lower states of the perfect supercell, in the DFT code (144 atoms): 185 s on 8 vCPUs (AMD EPYC).", "r²SCAN relaxation and search for lower states, in the DFT code, 2 runs (144 atoms): 398 to 587 s each on 8 vCPUs (Intel Xeon)."]}